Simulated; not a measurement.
{"series": "Paramagnetic pairs with B on a site of Mg in rock-salt MgO, at the charge +2", "what_changes": "its partner (a small v is a vacancy)", "about": "These values are gathered from the members' own records, and the series may have further members that aren't given here. A pair of members is compared in the methods that have both. The methods disagree on it if two put it in opposite orders, each by more than any stated margin, and it's otherwise too close to tell if one is within that margin. Signs are counted likewise. A percentage is null where the mean size is within the margin. Agreement between methods doesn't show that they're right.", "quantities": [{"quantity": "the principal hyperfine coupling of ²⁵Mg, for the shell and along the axis where it's largest in HSE06, in MHz", "methods_and_checks": ["These are calculated by DFT in VASP, in HSE06, a dielectric-dependent PBE0, r²SCAN and PBEsol, all at HSE06's static structure, with no spin–orbit coupling. Even in the hybrids, a small isotropic part can be off by tens of per cent or more for that reason, as each record's tests on radicals show. Each cell has one k-point. For the same spin density a coupling goes as 1/S. Against measured couplings, HSE06's median error in size was 7% for nuclei other than transition-metal guests' own, which passed our check, and 39% for those, which missed it: d³ and d⁵ ions were too small, and the d⁷ and d⁸ ions of Co, Ni and Cu too large."], "members": [{"member": "Ti_Mg, S = 1/2", "note": "the PAW file's error in its metal's a is large", "HSE06": -0.91, "DD-PBE0": -0.8, "r²SCAN": -0.96, "PBEsol": -1.59}, {"member": "v_Mg, S = 1/2", "HSE06": 2.79, "DD-PBE0": 2.68, "r²SCAN": 2.61, "PBEsol": 1.65}, {"member": "v_O, S = 1/2", "HSE06": -22.1, "DD-PBE0": -22.0, "r²SCAN": -21.5, "PBEsol": -22.7}], "agreement": {"margin": 1.0, "all methods": {"on_each_member's_sign": {"agree": 2, "disagree": 0, "too_close_to_tell": 1}, "on_each_pair's_order": {"agree": 3, "disagree": 0}}, "DD-PBE0 against HSE06": {"on_each_member's_sign": {"agree": 2, "disagree": 0, "too_close_to_tell": 1}, "on_each_pair's_order": {"agree": 3, "disagree": 0}, "mean_difference": 0.0333, "mean_absolute_difference_as_percent_of_the_mean_size": 1.2, "mean_absolute_difference_in_changes_between_members_as_percent_of_their_mean_size": 0.9}, "r²SCAN against HSE06": {"on_each_member's_sign": {"agree": 2, "disagree": 0, "too_close_to_tell": 1}, "on_each_pair's_order": {"agree": 3, "disagree": 0}, "mean_difference": 0.123, "mean_absolute_difference_as_percent_of_the_mean_size": 3.2, "mean_absolute_difference_in_changes_between_members_as_percent_of_their_mean_size": 3.1}, "PBEsol against HSE06": {"on_each_member's_sign": {"agree": 2, "disagree": 0, "too_close_to_tell": 1}, "on_each_pair's_order": {"agree": 3, "disagree": 0}, "mean_difference": -0.807, "mean_absolute_difference_as_percent_of_the_mean_size": 9.4, "mean_absolute_difference_in_changes_between_members_as_percent_of_their_mean_size": 2.2}}}, {"quantity": "the principal hyperfine coupling of ¹⁷O, for the shell and along the axis where it's largest in HSE06, in MHz", "methods_and_checks": ["These are calculated by DFT in VASP, in HSE06, a dielectric-dependent PBE0, r²SCAN and PBEsol, all at HSE06's static structure, with no spin–orbit coupling. Even in the hybrids, a small isotropic part can be off by tens of per cent or more for that reason, as each record's tests on radicals show. Each cell has one k-point. For the same spin density a coupling goes as 1/S. Against measured couplings, HSE06's median error in size was 7% for nuclei other than transition-metal guests' own, which passed our check, and 39% for those, which missed it: d³ and d⁵ ions were too small, and the d⁷ and d⁸ ions of Co, Ni and Cu too large."], "members": [{"member": "Ti_Mg, S = 1/2", "note": "the PAW file's error in its metal's a is large", "HSE06": -7.05, "DD-PBE0": -7.12, "r²SCAN": -10.8, "PBEsol": -6.58}, {"member": "v_Mg, S = 1/2", "HSE06": -263.0, "DD-PBE0": -286.0, "r²SCAN": -266.0, "PBEsol": -189.0}, {"member": "v_O, S = 1/2", "HSE06": -27.9, "DD-PBE0": -28.0, "r²SCAN": -29.6, "PBEsol": -27.8}], "agreement": {"margin": 1.0, "all methods": {"on_each_member's_sign": {"agree": 3, "disagree": 0}, "on_each_pair's_order": {"agree": 3, "disagree": 0}}, "DD-PBE0 against HSE06": {"on_each_member's_sign": {"agree": 3, "disagree": 0}, "on_each_pair's_order": {"agree": 3, "disagree": 0}, "mean_difference": -7.72, "mean_absolute_difference_as_percent_of_the_mean_size": 7.8, "mean_absolute_difference_in_changes_between_members_as_percent_of_their_mean_size": 9.0}, "r²SCAN against HSE06": {"on_each_member's_sign": {"agree": 3, "disagree": 0}, "on_each_pair's_order": {"agree": 3, "disagree": 0}, "mean_difference": -2.82, "mean_absolute_difference_as_percent_of_the_mean_size": 2.8, "mean_absolute_difference_in_changes_between_members_as_percent_of_their_mean_size": 0.8}, "PBEsol against HSE06": {"on_each_member's_sign": {"agree": 3, "disagree": 0}, "on_each_pair's_order": {"agree": 3, "disagree": 0}, "mean_difference": 24.9, "mean_absolute_difference_as_percent_of_the_mean_size": 25.0, "mean_absolute_difference_in_changes_between_members_as_percent_of_their_mean_size": 28.9}}}]}